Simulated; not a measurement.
{"material": "Fm-3m KCl(100) on I-42m Cu₂CdGeTe₄(001)", "family": "junctions of semiconductors and insulators", "design": {"substrate": "Cu2CdGeTe4", "film": "KCl", "fit": 1}, "method": "One abrupt interface between two stoichiometric slabs in vacuum, at 0 K, with the film strained to the substrate. Indices are on the axes of each space group's standard setting. Each crystal was relaxed beforehand in r²SCAN+rVV10 in VASP. The learned potential PET-MAD ranked its faces and endings, and with D3 chose the arrangement, and but for magnetic metals and some other magnets set the film's thinning and inner displacements and each slab's far face, which DFT holds as they are. r²SCAN+rVV10 in our DFT code (PAW, 480 eV, dipole correction) relaxed up to 6 Å on each side of the interface, and the same atoms of each slab alone, for up to three pairs of endings. The values are those of the pair with the highest work of separation less the cost of its two cuts, which is the potential's less what the bare slabs gain in DFT. Band edges are those of the unstrained bulk crystals in HSE06, plus any spin–orbit shift from r²SCAN in VASP, lined up by the atoms' potentials in each slab's middle, and followed to the interface along any field there.", "check_against_measurements": {"summary": "The valence offsets were compared with published measurements on 103 pairs, whatever face was measured, and the conduction offsets on 40, many of them derived from measured gaps. They were 0.91 and 0.93 eV off (root mean square). Half of the valence offsets were within 0.38 eV, but 19 missed by over 1 eV, and the worst by 3.9 eV. Sorted afterwards, those with a face that is said to be made neutral by a partly filled plane, or with a warning of a field, did no better than predicting no change, and those with a gap of over 6 eV were about 1.2 eV off. The work and the dipole are unchecked. About a fifth of the library was added after this comparison: most of its magnets, ordered alloys and semimetals, every crystal of over 24 atoms, and those with Pr, Nd or a noble gas.", "properties": {"valence offset": {"bar": "missed, with a mean error in a change of 0.92 eV, against a bar of 0.35 and 1.76 for predicting no change", "least_change_taken_as_resolved": "0.95 eV"}, "conduction offset": {"bar": "missed, with a mean error in a change of 0.70 eV, against a bar of 0.35 and 1.42 for predicting no change", "least_change_taken_as_resolved": "0.95 eV"}}}, "warnings": ["Spin–orbit coupling may close or invert Cu₂CdGeTe₄'s gap, which these edges don't allow for, so they may be out by a few tenths of an eV.", "Nothing tests how far the two crystals would react in time, or whether this interface could be grown. Other faces, endings or oxygen contents can give very different values."], "caution": "Some of these results are doubtful; see the notes after them.", "substrate": {"formula": "Cu2CdGeTe4", "space_group": "I-42m", "lattice_lengths_A": [6.153, 6.153, 11.938], "face": "(001)", "cells_in_the_ending": 1, "outer_planes_before_relaxing": "Cu, Te₂ at 1.3 Å, CdGe at 3.0 Å (the cut goes through a plane of Cu₂, and leaves it partly filled, with Cu)", "on_the_relaxed_bare_face": "each element's outermost atom lies at a depth of 0.0 Å for Cu, 0.1 Å for Te, 1.6 Å for Cd and 1.8 Å for Ge", "hse06_gap_eV": 0.53, "r2scan_rvv10_gap_without_spin_orbit_coupling_eV": 0.16, "spin_orbit_coupling_included": true, "bare_ionisation_energy_eV": 4.84, "bare_electron_affinity_eV": 4.31}, "film": {"formula": "KCl", "space_group": "Fm-3m", "lattice_lengths_A": [6.24, 6.24, 6.24], "face": "(100)", "cells_in_the_ending": 1, "outer_planes_before_relaxing": "KCl, KCl at 3.1 Å", "on_the_relaxed_bare_face": "each element's outermost atom lies at a depth of 0.0 Å for Cl and 0.0 Å for K", "note": "The lattice lengths are the unstrained crystal's, and the bare levels the strained film's.", "hse06_gap_eV": 6.59, "r2scan_rvv10_gap_without_spin_orbit_coupling_eV": 5.81, "spin_orbit_coupling_included": false, "bare_ionisation_energy_eV": 7.13, "bare_electron_affinity_eV": 0.54}, "fit": "2 cells of KCl(100) on 1 of Cu₂CdGeTe₄(001), with [010] along [100], in 37.9 Å² and 56 atoms; the film is strained by −1.4% and −1.4% in the plane and +0.5% along its normal", "values": {"valence_offset_eV": -3.29, "conduction_offset_eV": 2.78, "work_of_separation_J_per_m2": 0.29, "shortest_distance_across_A": 2.41, "interface_dipole_eV": -1.0, "alignment": "straddling (type I), with the lower conduction edge in Cu₂CdGeTe₄ and the higher valence edge in Cu₂CdGeTe₄"}, "standard_errors": {}, "definitions": {"valence_offset_eV": "The film's valence edge less the substrate's.", "conduction_offset_eV": "The film's conduction edge less the substrate's.", "work_of_separation_J_per_m2": "The energy to part the interface into two relaxed slabs, with the film still strained.", "shortest_distance_across_A": "The shortest distance between an atom of the substrate and one of the film.", "interface_dipole_eV": "How far joining raises the film's levels against the substrate's, from where a common vacuum level puts them."}, "search": ["the learned potential PET-MAD, with D3's dispersion, relaxed 32 placings, and has a work of separation of 0.30 J/m² for this one", "Cu₂CdGeTe₄ ends, before relaxing and in one cell of its face, in Cu, Te₂ at 1.3 Å, CdGe at 3.0 Å (the cut goes through a plane of Cu₂, and leaves it partly filled, with Cu)", "KCl ends, before relaxing and in one cell of its face, in KCl, KCl at 3.1 Å"], "other_endings": [], "bonding": "shortest distance across 2.41 Å (Cl–Cu, the film's atom first); contacts within 1.17 times their covalent radii and 0.7 Å of both atoms' shortest: Cl–Cu 2.6 per nm² at 2.41 Å, K–Te 7.9 per nm² at 3.71–3.94 Å", "structure": {"cell_A": [[6.153, 0.0, 0.0], [0.0, 6.153, 0.0], [0.0, 0.0, 53.76]], "symbols": "Cu Te Te Cd Ge Te Te Cu Cu Te Te Cd Ge Te Te Cu Cu Te Te Cd Ge Te Te Cu Cu Te Te Cd Ge Te Te Cu K Cl K Cl K Cl K Cl K Cl K Cl K Cl K Cl K Cl K Cl K Cl K Cl", "substrate_atoms": 32, "positions_from_the_learned_potential_A": [[3.08, 0.03, 6.82], [1.26, 4.59, 6.86], [4.93, 1.58, 6.86], [3.07, 3.07, 8.43], [6.15, 6.15, 8.55], [4.67, 4.69, 10.15], [1.47, 1.46, 10.16], [0.0, 3.08, 11.49], [3.08, 0.0, 11.49], [4.53, 1.63, 12.83], [1.63, 4.53, 12.83], [0.0, 0.0, 14.47], [3.08, 3.08, 14.47], [1.63, 1.63, 16.12], [4.53, 4.53, 16.12], [3.08, 0.0, 17.46], [0.0, 3.08, 17.46], [1.45, 4.7, 18.8], [4.7, 1.45, 18.8], [3.08, 3.08, 20.44], [0.0, 0.0, 20.44], [4.7, 4.7, 22.09], [1.45, 1.45, 22.09], [0.0, 3.08, 23.43], [3.08, 0.0, 23.43], [4.55, 1.61, 24.76], [1.61, 4.53, 24.76], [6.15, 6.14, 26.47], [3.08, 3.07, 26.37], [1.77, 1.53, 28.04], [4.38, 4.6, 28.04], [6.14, 3.05, 28.87], [3.02, 6.08, 46.92], [3.02, 3.0, 46.94], [3.03, 3.0, 43.82], [3.03, 6.08, 43.82], [3.02, 6.07, 40.68], [3.02, 3.0, 40.68], [3.02, 3.0, 37.55], [3.02, 6.07, 37.55], [3.02, 6.08, 34.46], [3.03, 3.0, 34.38], [3.04, 3.01, 31.2], [3.02, 6.09, 31.45], [6.1, 3.0, 46.92], [6.1, 6.08, 46.94], [6.11, 6.08, 43.82], [6.1, 3.0, 43.82], [6.1, 3.0, 40.68], [6.1, 6.07, 40.68], [6.1, 6.07, 37.55], [6.1, 3.0, 37.55], [6.1, 3.0, 34.42], [6.1, 6.08, 34.4], [6.1, 6.09, 31.27], [6.11, 3.01, 31.23]], "relaxed_positions_A": [[3.08, 0.03, 6.82], [1.26, 4.59, 6.86], [4.93, 1.58, 6.86], [3.07, 3.07, 8.43], [6.15, 6.15, 8.55], [4.67, 4.69, 10.15], [1.47, 1.46, 10.16], [0.0, 3.08, 11.49], [3.08, 0.0, 11.49], [4.53, 1.63, 12.83], [1.63, 4.53, 12.83], [0.0, 0.0, 14.47], [3.08, 3.08, 14.47], [1.63, 1.63, 16.12], [4.53, 4.53, 16.12], [3.08, 0.0, 17.46], [0.0, 3.08, 17.46], [1.45, 4.7, 18.8], [4.7, 1.45, 18.8], [3.08, 3.08, 20.44], [0.0, 0.0, 20.44], [4.7, 4.7, 22.09], [1.45, 1.45, 22.09], [0.0, 3.08, 23.43], [3.08, 0.0, 23.43], [4.55, 1.61, 24.76], [1.61, 4.54, 24.76], [6.15, 6.14, 26.47], [3.07, 3.07, 26.36], [1.78, 1.54, 28.05], [4.37, 4.6, 28.05], [6.14, 3.05, 28.84], [3.03, 6.08, 46.92], [3.03, 3.01, 46.95], [3.03, 3.01, 43.82], [3.03, 6.08, 43.82], [3.02, 6.08, 40.69], [3.02, 3.0, 40.69], [3.02, 3.0, 37.55], [3.02, 6.08, 37.55], [3.02, 6.08, 34.46], [3.03, 3.01, 34.4], [3.04, 3.02, 31.2], [3.02, 6.09, 31.46], [6.1, 3.01, 46.92], [6.1, 6.08, 46.95], [6.11, 6.08, 43.82], [6.11, 3.01, 43.82], [6.1, 3.0, 40.69], [6.1, 6.08, 40.69], [6.1, 6.08, 37.55], [6.1, 3.0, 37.55], [6.1, 3.0, 34.42], [6.1, 6.08, 34.41], [6.1, 6.09, 31.26], [6.11, 3.01, 31.25]], "largest_force_eV_per_A": 0.024}, "notes_on_the_results": {"known_limit": "Our DFT code often warns that a k-mesh, which is shifted off Γ, lacks the crystal's symmetry. For 107 bulk crystals with that warning, the HSE06 gaps were within 0.1 eV of VASP's. Its effect on the slabs is untested. ", "warnings": ["Cu₂CdGeTe₄'s bare levels, and so the dipole, are those of its partly filled plane, and may be far from a real surface's. So may the line-up, where the crystals hardly bond.", "Alone, the slab of Cu₂CdGeTe₄ has rearranged, moving an atom of Cu by 1.3 Å. Its bare levels are that slab's, and the work is measured against it."]}, "run_times": ["structure search with the learned potential PET-MAD and D3 (56 atoms): 107 s on 16 vCPUs (AMD EPYC).", "r²SCAN+rVV10 potentials and edges of a bulk crystal in our DFT code, 2 runs (2 to 8 atoms): 7 to 8 s each on 16 vCPUs (AMD EPYC).", "HSE06 band edges of a bulk crystal in our DFT code, 2 runs (2 to 8 atoms): 7 to 37 s each on 16 vCPUs (AMD EPYC).", "r²SCAN+rVV10 relaxation of a slab in our DFT code, 3 runs (24 to 56 atoms): 17 to 128 s each on 16 vCPUs (AMD EPYC).", "r²SCAN+rVV10 single point of a slab in our DFT code, 3 runs (24 to 56 atoms): 12 to 54 s each on 16 vCPUs (AMD EPYC)."]}